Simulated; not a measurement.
{"film": "amorphous In–Sn oxide (In:Sn = 9:1)", "defect": "an oxygen vacancy", "series": "Oxygen vacancies in amorphous In–Sn oxide (In:Sn = 9:1), from site to site", "method": "Plane-wave PAW DFT in our DFT code, at the one k-point (¼, ¼, ¼) and at the film's own fixed lattice. r²SCAN found the structures, with the middle of a smooth cutoff at 330 eV in the searches and then at 540 eV. HSE06, DD-PBE0 and HISS are single points at those structures, at 510 eV. DD-PBE0 has 1/ε∞ = 0.242 of exact exchange, by the film's calculated ε∞, and HISS is a double range-separated hybrid. An even number of electrons was relaxed without spin, and then tested for a lower magnetic state in r²SCAN, but in the hybrids only at saddles with a narrow gap. \"HSE06, relaxed\" is no single point, but has each structure converged again in HSE06. At each charge DFT relaxed starting structures about the site, and for a full shell that stayed there a learned potential proposed more. The lowest form at the site was taken, which needn't be the lowest in the cell. Where hops were searched, it then settled, step by step, into any lower minimum that it reaches with its electrons kept, either over less than 0.2 eV or, if that minimum is no hop away, by a way no higher than its lowest hop. Values are for the settled form unless they say otherwise. A vacancy lies at that O site of the perfect film which is left over when all O are matched to those by the least movement, so it can move while trapped electrons stay on some of the same metals. An ionised one often settles at another site, and its main level then includes that move. Annealing, which wasn't done, would let an ionised one find lower sites and the glass close up further about it, and so raise its levels. Where no other start held two electrons, some moved metals or an O by 1 to 3 Å to make room for them, and how fast such a form arises is unknown. A hop moves an O or H by over 1.5 Å to another site, or changes what an H is bonded to. It keeps any trapped electrons at every minimum and saddle on its way, and in r²SCAN has a barrier back of at least 0.15 eV. Its barrier is r²SCAN's highest saddle over the start, with no zero-point energy or correction for images. Where it has several, those within 0.1 eV of that one were tested too, and some lower ones, as where its prefactor is large. Its rate adds the waiting time over any of them that lengthens the wait by a quarter or more in some method. An untested one may still be the slowest. A rate is along that one way, and counts no time in any minimum but the start. A hop's end may fall further. A single hop may be undone, so these aren't the activation energies of diffusion. Climbing-image nudged elastic bands (NEBs) ran towards the likeliest neighbouring minima. A saddle was sought at each hump, and any that converged was relaxed down both sides, until saddles, or NEBs with no hump, joined the two ends, or a few rounds had run. The lowest hops found are given, with each sort of end in turn. Rates are from harmonic transition-state theory with quantum modes and no thermal expansion, times Skodje and Truhlar's tunnelling factor for a parabolic barrier. A prefactor is one saddle's rate divided by exp(−barrier/kT), so it includes the zero-point energy, which the barrier leaves out. Every method's rate has r²SCAN's prefactor, in which any other mode within 15 cm⁻¹ of zero counts as 15. The modes are the whole cell's, at the lower cutoff. Structures and charges are r²SCAN's. A metal counts as bonded to O and to H within 2.65 and 2.45 Å for In and 2.6 and 2.35 Å for Sn. A bond to O is broken or made if it passes that by 0.15 Å on both sides. Coordinates are in Å from the O, the vacant site, the H or the middle of two H.", "film's_making": "The film is modelled by 6 cubic and periodic cells of 153 atoms, with no surface and no hydrogen of their own. They're fully oxidised (In at +3, Sn at +4), so no cation dopes them, and they have no carriers. A learned potential cooled each from a melt, at 30 K/ps from 1,900 to 700 K, at no pressure. Its cations began mixed at random, and cells so small can't show whether they would separate. 6 more of this film's cells were dropped for beginning to crystallise. r²SCAN relaxed the cells to zero pressure, though a cube keeps a shear stress, mostly of 1 to 2 GPa, and aged them: it put a vacancy (neutral, and +2) or a proton at each O, or a hydride beside each metal atom, relaxed, undid that and relaxed again, and kept forms that were over 0.04 eV lower with no O–O or metal–metal bond. A wider search can still find lower ones. A sputtered or ALD film isn't made so, and its structure may differ.", "known_errors": "A random sample of defects was repeated, across some tens of amorphous oxides of In or Sn with various other cations. At the same structures, 55 r²SCAN barriers differed in VASP by 0.04 eV (root mean square; 5% of their mean). Against the RPA at the same structures, 227 barriers differed by 14% of their mean in r²SCAN, 8% in HSE06, 7% in DD-PBE0 and 18% in HISS (root mean squares). On average r²SCAN's were 7% lower, and HISS's 7% higher. The following tests are of the same methods in amorphous In–Ga–Zn oxides, and not in this film. At 34 sites r²SCAN's search was repeated with twice the effort and another seed. Of their 50 lowest barriers, 37 stayed within 0.05 eV. The rest moved by a median of 24%, and three several-fold, mostly as the defect began in another form. At the full cutoff and with opposite finite differences, 12 hops' r²SCAN prefactors moved by 0.08 of a decade (root mean square; 20%), but the harmonic approximation itself wasn't tested. Converged again in cells eight times as large, in r²SCAN at the lower cutoff, 61 barriers moved by 0.10 eV (root mean square; 12% of their mean), and most where the defect rearranges the film widely. Nine more had saddles whose filled level lay over r²SCAN's conduction edge or within 0.3 eV of it, and at least four of those ionised. Even with their electrons kept at the defect, the nine fell by 25% on average (17% in HSE06 at those structures), and two by over 75%. ", "lab_check": "Nothing that this method gives for defects in this film has been checked against measurements. Against six measured amorphous oxides with Sn or Mg, HSE06's gaps were on average 31% too narrow, and HISS's and DD-PBE0's 12 and 15% off (root mean squares). What follows is of the same method in oxides of In, Ga and Zn alone. We found no measured barrier or rate that is known to be this defect's, so these values are unchecked. Models of films' anneals and transistors' drift that were built on like calculations have missed their tests against measurements.", "cell": {"atoms": "In54 Sn6 O93", "side_Å": 12.66, "film's_density_g/cm³": 6.94}, "site": "cell 1, site 131 (In4), an O that was chosen at random, apart from its cell's others", "charges": [{"charge": "+2", "start": {"vacant_O_site_in_the_perfect_film": {"its_metals_(and_how_many_O_each_has)": "In at 2.12 Å (5 O), In at 2.24 Å (6 O), In at 2.25 Å (5 O), In at 2.29 Å (6 O)", "Bader_charge_e": -1.29, "electron's_potential_energy_over_the_mean_at_O_eV": 0.11}}, "search": "11 relaxations at neighbouring places, 25 NEBs and 27 saddles", "hops": [{"hop": "the vacancy moves", "saddles_on_the_way": 3, "film's_change": {"furthest_move": "O by 2.12 Å", "move_over_0.5_Å": "7 O", "bonds_broken": "6 In–O", "bonds_made": "6 In–O"}, "saddle": {"its_unstable_mode_moves_most": "O", "moving_O's_metals": "In at 2.00 Å (5 O), In at 2.03 Å (5 O)", "atoms_within_3.5_Å_of_the_moving_O_xyz": "O 0.00 0.00 0.00; In 0.02 -0.77 1.84; In -1.38 0.29 -1.47; O 1.45 1.05 2.01; O 2.28 0.02 -1.59; O -0.16 2.11 -1.88; In 1.34 -1.85 -1.78; O -0.50 -1.26 -2.60; In 0.06 2.52 1.57; O -2.98 -0.24 -0.17; O -1.48 -2.20 1.73; Sn 1.90 1.92 -2.04; O 1.99 2.81 -0.13", "imaginary_wavenumber_cm⁻¹": 169}, "end": {"metals_about_the_emptied_site": "In4"}, "end_over_the_start_eV": {"r²SCAN": 0.29, "HSE06": -0.01, "DD-PBE0": 0.01, "HISS": -0.27, "HSE06, relaxed": -0.01}, "barrier_eV": {"r²SCAN": 0.78, "HSE06": 0.64, "DD-PBE0": 0.65, "HISS": 0.58, "HSE06, relaxed": 0.62}, "barrier's_range_across_methods": {"eV": 0.2, "percent_of_their_mean": 31}, "zero-point_change_eV": 0.03, "rates": {"100 °C": {"prefactor_THz": 1.3, "log10_of_the_rate_per_second": {"r²SCAN": 1.6, "HSE06": 3.5, "DD-PBE0": 3.3, "HISS": 4.3, "HSE06, relaxed": 3.8}, "range_in_decades": 2.7}, "250 °C": {"prefactor_THz": 1.6, "log10_of_the_rate_per_second": {"r²SCAN": 4.7, "HSE06": 6.0, "DD-PBE0": 5.9, "HISS": 6.6, "HSE06, relaxed": 6.3}, "range_in_decades": 1.9}, "400 °C": {"prefactor_THz": 1.7, "log10_of_the_rate_per_second": {"r²SCAN": 6.4, "HSE06": 7.5, "DD-PBE0": 7.4, "HISS": 7.9, "HSE06, relaxed": 7.6}, "range_in_decades": 1.5}}}, {"hop": "the vacancy moves", "saddles_on_the_way": 2, "film's_change": {"furthest_move": "O by 2.94 Å", "move_over_0.5_Å": "11 O and 1 In", "bonds_broken": "9 In–O", "bonds_made": "8 In–O"}, "saddle": {"its_unstable_mode_moves_most": "O", "moving_O's_metals": "In at 2.03 Å (4 O), In at 2.06 Å (5 O), In at 2.17 Å (6 O)", "atoms_within_3.5_Å_of_the_moving_O_xyz": "O 0.00 0.00 0.00; In -0.09 -2.01 0.30; In 1.01 0.94 -1.53; In -0.89 1.60 1.17; O 0.94 2.46 0.06; O -1.68 -0.22 2.26; O -0.95 0.82 -2.57; O 1.17 -1.99 1.85; In -2.44 -0.55 -1.63; O -2.00 -2.22 -0.44; O 1.94 -0.79 -2.41; O -3.14 0.62 -0.02; In 2.50 -0.54 2.25", "imaginary_wavenumber_cm⁻¹": 53}, "end": {"metals_about_the_emptied_site": "In4"}, "end_over_the_start_eV": {"r²SCAN": 0.28, "HSE06": 0.05, "DD-PBE0": 0.07, "HISS": -0.06, "HSE06, relaxed": 0.05}, "barrier_eV": {"r²SCAN": 0.92, "HSE06": 0.8, "DD-PBE0": 0.81, "HISS": 0.76}, "barrier's_range_across_methods": {"eV": 0.16, "percent_of_their_mean": 20}, "zero-point_change_eV": 0.02, "other_saddles_that_slow_it": [{"over_r²SCAN's_highest_eV": {"r²SCAN": -0.16, "HSE06": -0.02, "DD-PBE0": -0.03, "HISS": 0.06}, "imaginary_wavenumber_cm⁻¹": 122, "zero-point_change_eV": 0.0, "prefactor_THz": {"100 °C": 3.6, "250 °C": 3.8, "400 °C": 3.8}}], "rates": {"100 °C": {"prefactor_THz": 32.0, "log10_of_the_rate_per_second": {"r²SCAN": 1.0, "HSE06": 1.9, "DD-PBE0": 1.9, "HISS": 1.4}, "range_in_decades": 0.9}, "250 °C": {"prefactor_THz": 38.0, "log10_of_the_rate_per_second": {"r²SCAN": 4.6, "HSE06": 5.0, "DD-PBE0": 5.0, "HISS": 4.6}, "range_in_decades": 0.4}, "400 °C": {"prefactor_THz": 40.0, "log10_of_the_rate_per_second": {"r²SCAN": 6.5, "HSE06": 6.7, "DD-PBE0": 6.7, "HISS": 6.4}, "range_in_decades": 0.3}}, "notes": ["At the saddle, a run in relaxed HSE06 failed.", "Its rates count the other saddle given too, while the barrier and the prefactor beside them are those of r²SCAN's highest alone. A height over it is from single points at both saddles, as the search left them, with spin tested only at a narrow gap."]}, {"hop": "the vacancy moves", "saddles_on_the_way": 3, "at_the_highest": "a rearrangement on the way", "film's_change": {"furthest_move": "O by 2.69 Å", "move_over_0.5_Å": "8 O and 4 In", "bonds_broken": "9 In–O and 1 Sn–O", "bonds_made": "10 In–O"}, "saddle": {"its_unstable_mode_moves_most": "O", "moving_O's_metals": "Sn at 2.00 Å (6 O), In at 2.06 Å (5 O)", "atoms_within_3.5_Å_of_the_moving_O_xyz": "O 0.00 0.00 0.00; Sn 0.17 1.78 -0.89; In -0.20 -1.88 -0.82; O 2.20 -0.18 1.71; O 2.19 1.77 -0.39; O -2.20 -1.13 -1.45; In 2.89 -0.19 -0.26; O -0.08 0.80 -2.84; O 0.05 2.81 1.01; O 1.28 -2.72 0.43; O -1.76 2.19 -1.30; In 1.42 1.66 2.21; In -3.05 0.63 -0.60; O -0.52 0.99 3.05; O 1.06 -2.17 -2.53", "imaginary_wavenumber_cm⁻¹": 100}, "end": {"metals_about_the_emptied_site": "In2Sn"}, "end_over_the_start_eV": {"r²SCAN": 0.25, "HSE06": 0.12, "DD-PBE0": 0.13, "HISS": 0.05, "HSE06, relaxed": 0.11}, "barrier_eV": {"r²SCAN": 1.12, "HSE06": 1.09, "DD-PBE0": 1.1, "HISS": 1.16, "HSE06, relaxed": 1.04}, "barrier's_range_across_methods": {"eV": 0.12, "percent_of_their_mean": 11}, "zero-point_change_eV": -0.01, "rates": {"100 °C": {"prefactor_THz": 43.0, "log10_of_the_rate_per_second": {"r²SCAN": -1.4, "HSE06": -1.1, "DD-PBE0": -1.2, "HISS": -2.0, "HSE06, relaxed": -0.4}, "range_in_decades": 1.6}, "250 °C": {"prefactor_THz": 44.0, "log10_of_the_rate_per_second": {"r²SCAN": 2.9, "HSE06": 3.2, "DD-PBE0": 3.1, "HISS": 2.5, "HSE06, relaxed": 3.6}, "range_in_decades": 1.1}, "400 °C": {"prefactor_THz": 45.0, "log10_of_the_rate_per_second": {"r²SCAN": 5.3, "HSE06": 5.5, "DD-PBE0": 5.5, "HISS": 5.0, "HSE06, relaxed": 5.9}, "range_in_decades": 0.9}}}]}, {"charge": "0", "start": {"vacant_O_site_in_the_perfect_film": {"its_metals_(and_how_many_O_each_has)": "In at 2.12 Å (5 O), In at 2.24 Å (6 O), In at 2.25 Å (5 O), In at 2.29 Å (6 O)", "Bader_charge_e": -1.29, "electron's_potential_energy_over_the_mean_at_O_eV": 0.11}, "trapped_electrons": {"of_the_highest_filled_level": "In with 4 O has 18% (and gains 0.51 e), In with 4 O has 16% (and gains 0.47 e)", "closest_of_those_metals": "In–In at 3.04 Å, against 3.92 in the perfect film"}}, "search": "12 relaxations at neighbouring places, 11 NEBs and 12 saddles", "ionising": "It can give electrons to the conduction band. In r²SCAN the lowest such way found has its top 0.04 eV over the start. That is only an upper bound, and has no rate, since the band lies well over its true edge at this k-point.", "hops": "None with a converged saddle and its electrons trapped all the way was found within about 3.5 eV, which doesn't show that there is none.", "notes": ["The search went on past any minimum in which its electrons stayed on the same two metals, or in the same lone pair of a Sn, Sb or Ge, and counted that as its own site."]}], "note_on_the_runs": "A run of rough relaxations has up to four, with the time of all and the steps of the longest.", "run_times": ["rough r²SCAN relaxations of a search, in our DFT code, 6 runs (152 atoms): 389 to 1,462 s each on 4 vCPUs (AMD EPYC, Intel Xeon).", "rough r²SCAN bands, with their saddles and descents, in our DFT code, 36 runs (152 atoms): 230 to 3,293 s each on 4 vCPUs (AMD EPYC, Intel Xeon).", "r²SCAN saddle search and single point, in our DFT code, 4 runs (152 atoms): 235 to 892 s each on 8 vCPUs (AMD EPYC, Intel Xeon).", "single points in HSE06, DD-PBE0, HISS, with the search for lower states, in our DFT code, 6 runs (152 atoms): 35 to 36 s each on one H100.", "HSE06 saddle search and single point, in our DFT code, 2 runs (152 atoms): 31 to 32 s each on one H100.", "r²SCAN relaxation and single point, in our DFT code, 3 runs (152 atoms): 194 to 1,375 s each on 8 vCPUs (AMD EPYC, Intel Xeon).", "HSE06 relaxation and single point, in our DFT code, 3 runs (152 atoms): 19 to 20 s each on one H100.", "the whole cell's rough r²SCAN force constants, by finite differences, in our DFT code, 5 runs (152 atoms): 133 to 251 s each on one H100.", "single points in r²SCAN, HSE06, DD-PBE0, HISS, with the search for lower states, in our DFT code, 2 runs (152 atoms): 37 s each on one H100."]}